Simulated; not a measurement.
{"step": "CHNH2* → NH2* + CH*", "face": "Mo₅Si₃(110)", "method": "r²SCAN+rVV10 single points in two plane-wave PAW programs, our DFT code and VASP 6.6.1 (at 600 eV, mostly on its GW or hard potentials, with real-space projectors and from a rough start in RPBE), on a saddle and the minima on its two sides, as rev-vdW-DF2 made them from a learned potential's path. They share the slab of 54 atoms, the k-mesh and the smearing. Both values are without spin, so that they can be compared. rev-vdW-DF2 found no moment at the saddle, though r²SCAN may have a lower, magnetic state. The minima needn't be the lowest states of the reactants and products, and a star marks what is adsorbed. This tests the programs, and says nothing of the functional's own error.", "bonded": {"before": "C to 2 Mo; N to 1 Si", "top": "C to 2 Mo; N to 1 Si", "after": "C to 2 Mo and 1 Si; N to 2 Mo and 1 Si"}, "top_above_the_minimum_before_it_eV": {"our DFT code": 0.782, "VASP": 0.786, "difference": "0.004 eV, 0.5% of their mean size"}, "top_above_the_minimum_after_it_eV": {"our DFT code": 1.152, "VASP": 1.155, "difference": "0.003 eV, 0.3% of their mean size"}, "run_times": ["r²SCAN+rVV10 single point on a slab in our DFT code, with a search for lower electronic states, 3 runs (59 atoms): 118 to 225 s each on 16 vCPUs (AMD EPYC, Intel Xeon)."]}